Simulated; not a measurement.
{"property": "ideal tensile strength", "host": "W", "host_structure": "bcc", "load": "tension along [1 0 0]", "guest": "Zn on 1 of 16 W sites", "cell": "W15Zn", "series": ["The ideal strength of bcc W in tension along [1 0 0], with a guest on 1 of 16 W sites", "The ideal strength of bcc W in tension along [1 0 0], by its share of Zn on W sites"], "definition": "The crystal is stretched along [1 0 0], which is z, with its atoms and the other five stresses relaxed. The x axis is along [0 1 0]. The guests form an ordered, neutral superlattice, whether or not so much would dissolve. Its planes of guests can set the peak, so a random solution's strength may be quite different. The ideal strength is the first peak of the true stress against the engineering strain, along a path that keeps the cell's periodicity and the symmetry that the load leaves. It is an upper bound for a crystal with no defects, and real ones usually fail far below it.", "method": "r²SCAN, PBEsol and RPBE each relaxed the crystal and followed its own path, in VASP 6.6.1 (a patched build), in a cell of 16 atoms with 432 k-points and Methfessel–Paxton smearing of 0.2 eV. All values are from plane waves to 600 eV and the PAW datasets W_sv_GW and Zn_GW. Stresses were corrected for the basis's Pulay stress. An optimiser of ours relaxed whatever the load's symmetry leaves free, until what was left should change the stress by about 1% or 0.02 GPa, though a point, even the peak, can be some 6% high where the crystal is about to give way. The highest point was then nudged, within that symmetry, and relaxed again more tightly. A fall of under 2% or 0.12 GPa isn't counted as a peak. The peak is the highest calculated point, so its strain can be off by half a step, and its stress can be about 2% low. The runs had no spin, and at the highest stress a start from parallel moments found no lower state. With no load, the cell was also relaxed from a shake, which found nothing over 0.015 eV lower. The pure host's path, on its own usual k-mesh, was tested near its highest stress, and further back if it was unstable there. The test took the phonons by finite displacements (Phonopy), at the 32 wavevectors of a supercell of 32 atoms with 216 k-points, and long waves in every direction from the elastic constants under that stress. It misses instabilities at other wavevectors, and any that has healed by that strain. Wavevectors are in the conventional cell's reciprocal vectors. There is no spin–orbit coupling, zero-point motion or temperature.", "known_errors": "Values of this sort haven't been checked against measurements. In a sample of cases, a finer k-mesh with less smearing moved most peaks by under 1%, but several metals' by up to 7%. Where a curve pauses, the mesh can also decide whether that pause counts as the first peak, and so change the value severalfold. Single points in a second code, our DFT code, on the same structures gave most peak stresses within 2%, and all over 1 GPa within 6%. A metal's first slope is less certain than its peak. In tests of a metal with a guest, the finer mesh moved changes from the pure host of under 20% by up to 2 percentage points, so a smaller change means little.", "peak_stress_GPa": {"r2SCAN": 25.6, "PBEsol": 23.8, "RPBE": 21.8}, "agreement": "The methods span 3.8 GPa, or 16% of their mean size.", "strain_at_the_peak_percent": {"r2SCAN": 15.0, "PBEsol": 12.5, "RPBE": 12.5}, "how_the_path_ends": {"r2SCAN, PBEsol and RPBE": "The stress passes through a smooth peak."}, "earlier_instability": "Whether a distortion that the path forbids sets in earlier wasn't tested. In r²SCAN, in the pure host, no tested phonon or long wave is clearly unstable at a strain of 12.5%, where the stress is 96% of its highest.", "pure_host_peak_stress_on_the_same_k_points_GPa": {"r2SCAN": 32.3, "PBEsol": 29.8, "RPBE": 27.4}, "change_from_the_pure_host_percent": {"r2SCAN": -20.7, "PBEsol": -20.1, "RPBE": -20.4}, "agreement_on_the_change": "The methods agree on the sign. They span 0.6 percentage points, or 3% of their mean size.", "unstrained_crystal": {"space_group": "Pm-3m (221)", "conventional_cell_to_which_the_indices_refer_as_a_mean_over_the_supercell": {"r2SCAN": {"a_ang": 3.16}, "PBEsol": {"a_ang": 3.146}, "RPBE": {"a_ang": 3.19}}, "volume_that_the_guest_adds_good_to_about_1_r2SCAN_ang3": -1.6, "structure_r2SCAN": {"cell_ang": [[0.0, 6.32, 0.0], [6.32, 0.0, 0.0], [0.0, 0.0, -6.32]], "atoms_ang": ["W 1.588 4.733 -4.733", "W 4.733 1.588 -4.733", "W 0.000 0.000 -3.160", "W 1.588 1.588 -1.588", "W 3.160 0.000 0.000", "W 0.000 3.160 0.000", "W 1.588 1.588 -4.733", "W 3.160 3.160 -3.160", "W 4.733 1.588 -1.588", "W 1.588 4.733 -1.588", "W 3.160 3.160 0.000", "W 4.733 4.733 -4.733", "W 0.000 3.160 -3.160", "W 3.160 0.000 -3.160", "W 4.733 4.733 -1.588", "Zn 0.000 0.000 0.000"]}}, "path_r2SCAN": {"columns": ["strain_percent", "stress_GPa", "energy_meV_per_atom", "volume_change_percent", "strain_along_x_percent", "strain_along_y_percent", "the_W–W_bond_that_stretches_most_ang"], "rows": ["0.0 | 0.0 | 0.0 | 0.0 | 0.0 | 0.0 | 3.176", "1.0 | 3.76 | 1.9 | 0.4 | -0.3 | -0.3 | 3.21", "2.5 | 8.88 | 11.2 | 1.0 | -0.7 | -0.7 | 3.263", "5.0 | 16.2 | 41.7 | 2.1 | -1.4 | -1.4 | 3.351", "7.5 | 21.4 | 86.6 | 2.9 | -2.2 | -2.2 | 3.44", "10.0 | 24.2 | 140.2 | 3.5 | -3.0 | -3.0 | 3.528", "12.5 | 25.5 | 197.5 | 3.9 | -3.9 | -3.9 | 3.611", "15.0 | 25.6 | 255.3 | 4.2 | -4.8 | -4.8 | 3.681", "16.2 | 25.4 | 283.6 | 4.3 | -5.3 | -5.3 | 3.713", "17.5 | 24.3 | 311.0 | 4.1 | -5.9 | -5.9 | 3.725"]}, "path_PBEsol_strain_percent_and_stress_GPa": "0.0 -0.01; 1.0 3.62; 2.5 8.58; 5.0 15.5; 7.5 20.5; 10.0 23.0; 12.5 23.8; 15.0 23.5; 17.5 20.9", "path_RPBE_strain_percent_and_stress_GPa": "0.0 0.0; 1.0 3.3; 2.5 7.78; 5.0 14.1; 7.5 18.6; 10.0 21.0; 12.5 21.8; 15.0 21.8; 17.5 19.9", "at_the_highest_stress_r2SCAN": {"space_group": "P4/mmm (123)", "stresses_xx_yy_zz_yz_xz_xy_GPa_tension_positive": [-0.01, -0.01, 25.6, 0.0, 0.0, 0.0], "bonds_in_the_cell_with_their_lengths_unstrained_and_here_ang": ["4 W–W: 3.18 to 3.68", "2 W–Zn: 3.16 to 3.63", "6 W–W: 3.16 to 3.63", "4 W–W: 3.14 to 3.59", "8 W–W: 2.73 to 2.82", "8 W–W: 2.72 to 2.79", "16 W–W: 2.74 to 2.81", "4 more sets", "12 W–W: 3.16 to 3.01", "4 W–Zn: 3.16 to 3.01", "8 W–W: 3.18 to 3.00"], "structure": {"cell_ang": [[0.0, 6.016, 0.0], [6.016, 0.0, 0.0], [0.0, 0.0, -7.268]], "atoms_ang": ["W 1.499 4.517 -5.428", "W 4.517 1.499 -5.428", "W 0.000 0.000 -3.634", "W 1.499 1.499 -1.840", "W 3.008 0.000 0.000", "W 0.000 3.008 0.000", "W 1.499 1.499 -5.428", "W 3.008 3.008 -3.634", "W 4.517 1.499 -1.840", "W 1.499 4.517 -1.840", "W 3.008 3.008 0.000", "W 4.517 4.517 -5.428", "W 0.000 3.008 -3.634", "W 3.008 0.000 -3.634", "W 4.517 4.517 -1.840", "Zn 0.000 0.000 0.000"]}}, "run_times": ["r²SCAN relaxation of the crystal, in VASP, 2 runs (1 atoms): 32 to 237 s each on 16 vCPUs (AMD EPYC).", "r²SCAN relaxations of the crystal with its guest, in VASP (16 atoms): 1,884 s on 32 vCPUs (AMD EPYC).", "r²SCAN relaxations along the path, in VASP, 3 runs (16 atoms): 1,532 to 2,003 s each on 32 vCPUs (AMD EPYC).", "r²SCAN relaxations along the path, in VASP, 2 runs (1 atoms): 268 to 558 s each on 16 vCPUs (AMD EPYC, Intel Xeon).", "r²SCAN phonons and stiffness of the unstrained crystal, in VASP (32 atoms): 3,227 s on 32 vCPUs (AMD EPYC).", "r²SCAN phonons and stiffness of the strained crystal, in VASP (32 atoms): 3,021 s on 32 vCPUs (AMD EPYC).", "r²SCAN single point at the peak, and a trial of moments, in VASP (16 atoms): 1,219 s on 32 vCPUs (Intel Xeon).", "PBEsol relaxation of the crystal, in VASP (16 atoms): 266 s on 32 vCPUs (AMD EPYC).", "PBEsol relaxations along the path, in VASP, 2 runs (16 atoms): 1,126 to 1,299 s each on 32 vCPUs (AMD EPYC, Intel Xeon).", "PBEsol relaxation of the crystal, in VASP (1 atoms): 34 s on 16 vCPUs (Intel Xeon).", "PBEsol relaxations along the path, in VASP (1 atoms): 265 s on 16 vCPUs (AMD EPYC).", "RPBE relaxation of the crystal, in VASP (16 atoms): 463 s on 32 vCPUs (AMD EPYC).", "RPBE relaxations along the path, in VASP, 2 runs (16 atoms): 1,325 to 1,581 s each on 32 vCPUs (AMD EPYC, Intel Xeon).", "RPBE relaxation of the crystal, in VASP (1 atoms): 74 s on 16 vCPUs (AMD EPYC).", "RPBE relaxations along the path, in VASP (1 atoms): 141 s on 16 vCPUs (Intel Xeon)."]}